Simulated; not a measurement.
{"reaction": "Ru(C2H5)Cp(CO) + Si(OOH)(OSiH3)3 → RuH(OOSi(OSiH3)3)(C2H5)Cp(CO)", "site": "Si(OOH)(OSiH3)3 stands for a hydroperoxide. The surface is silica.", "fragment": "Ru(C2H5)Cp(CO) is a fragment of the precursor Ru(C2H5)Cp(CO)2, and the cost of making it is left out.", "what": "Oxidative addition. It breaks H–O, and makes Ru–H and Ru–O.", "abbreviations": {"Cp": "cyclopentadienyl, C5H5"}, "about": "In area-selective deposition, unwanted growth often starts at a few sites or flaws of the surface that should stay bare. This is one first reaction at such a site, of a precursor, a fragment of one, an inhibitor, a co-reactant or a by-product. The second reactant is a small molecule that stands for one site of a surface, and its other groups only cap the bonds that would go on into the solid. It's free in the gas, so it lacks the solid's stiffness, crowding and neighbouring sites, and a cap that bends round and binds can set a value or a trend. Each molecule is taken as a monomer, though some dimerise, as many of Al's do. The entropies and rates are those of two free molecules, so they don't give a chance of sticking to a surface. The reaction was listed by rule, so the same pair may react faster in another way, and its molecules may never have been made. A complex may be held by a cap, and needn't be the lowest. Formulas show which atoms were joined at the start, and no multiple bonds.", "method": {"program": "PySCF 2.15.1, in Gaussian basis sets with density fitting. Elements beyond Kr have scalar-relativistic core potentials, and lighter ones no relativity.", "search": "The learned potential OrbMol-v2 searched each molecule's shapes, conformers and spins. It sought the path from random guesses with the bonds half made, and by drawing the free molecules together, and followed each saddle down on both sides. Isomers of one complex are taken to interconvert freely.", "structures": "The lowest few forms of each molecule and the lowest path's saddles were relaxed in ωB97X-D3(BJ), in def2-TZVP with def2-SVP on C and H. So were that path's intermediates, and the reactants' complex and the deepest one where the potential binds them by over 34 kJ/mol, in one whole spin. That functional also gave the harmonic vibrations (by finite differences), the dipoles, the Mayer bond orders and the Hirshfeld charges, whose free atoms are spherical, spin-restricted Hartree–Fock ones.", "energies": "Single points on those structures in def2-TZVPD, with no counterpoise correction. ωB97M-V is the main method, and each molecule has the spin that is lowest in it. Open shells are unrestricted, and so is a singlet saddle, pair's complex or molecule with a partly filled d shell, where ωB97X-D3(BJ) finds that lower. Those states were tested for stability only in that functional, from which the others start. The d⁰ molecules of Cr, Ru and Os were tested too, unless a doubt says otherwise, but are taken as open shells only where all four functionals prefer that by 8 kJ/mol or more, since exact exchange favours it. Other singlet molecules are restricted and untested. r²SCAN has no exact exchange, and usually puts barriers too low. Spin–orbit coupling is left out, but for the levels of free O, OH and halogen atoms, which are from separate first-order PBE0 runs in our DFT code.", "thermal_terms": "Ideal gases at 1 bar, of rigid rotors with unscaled harmonic vibrations, each in one conformer. The entropy of modes under about 100 cm⁻¹ is damped by Grimme's formula. All the methods share these terms.", "rates": "Transition-state theory from the free reactants over each saddle, with Eckart's tunnelling. That is in series with their meeting, as hard spheres 5 Å across, and with the products' parting, by detailed balance with such a meeting (or for a single product, with its falling apart at kT/h). They're forward rates, in the limit of high pressure, with any complex in a steady state. An error of 10 kJ/mol changes one eightfold at 300 °C. The shared entropies' error can be tenfold too, and isn't in the spread."}, "known_errors": ["Against measurements on small molecules, ωB97M-V missed three of our five marks. Its reaction enthalpies are off by 7 kJ/mol on average (8%) in 27 cases with no transition metal, which passed, and by 20 (24%) in 14 with one, which missed. Its 16 rates of abstraction are off threefold on average, which passed. Its 12 other rates are off twentyfold, and their changes between like cases by 106%, which missed. The worst are its only two of transition metals: Ti(NMe2)4 with NH3 is ten million times too slow, for no known reason, and Fe(CO)4 with H2, which changes spin, 20,000 times too fast. Its 20 activation energies are off by 7 kJ/mol (42%), which missed. In that order CCSD(T), which lacks that Ti case, is off by 6%, 16%, elevenfold, eightfold and 21%. Four more cases have no calculated rate. Nearly all the rates are of silanes and germanes, and none is of Mo, W, Ru, Rh or Ir, nor of an exchange between centres, a silylation, an addition to an oxo or a transfer of O.", "In 47 random cases with a rate, most of them small, a separate search from other random starts gave one over ten times higher in 1 (2%), by 300,000 times, and over ten times lower in 2.", "DFT refines only the potential's lowest saddle for a stage, unless that fails. ", "No site's model was checked against a measurement on a surface. So a small difference between two sites may be chance."], "molecules": {"Ru(C2H5)Cp(CO)": {"spin": "singlet", "charges_e": ["Ru +0.29"], "dipole_D": 2.5, "symmetry_number": 1}, "Si(OOH)(OSiH3)3": {"spin": "singlet", "reacting_bonds": ["H–O 0.97 Å, order 0.96"], "dipole_D": 1.13, "symmetry_number": 1}, "RuH(OOSi(OSiH3)3)(C2H5)Cp(CO)": {"spin": "singlet", "reacting_bonds": ["Ru–H 1.56 Å, order 0.76", "Ru–O 2.04 Å, order 0.55"], "charges_e": ["Ru +0.43"], "dipole_D": 5.85, "symmetry_number": 1}}, "the_parted_bond_in_the_product": "H–O 3.29 Å, order 0.00", "reaction_enthalpy_at_298_K_kJ_mol": {"ωB97M-V": -4.5, "PW6B95-D3(BJ)": -0.5, "PBE0-D3(BJ)": 2.5, "r²SCAN-D4": -25.9, "range": "28.4 kJ/mol, 340% of their mean size", "signs": "differ"}, "of_which_zero_point_kJ_mol": 3.3, "reaction_entropy_at_298_K_J_mol_K": -220.6, "ωB97M-V_reaction_free_energy_at_1_bar_kJ_mol": {"100 °C": 78.6, "200 °C": 101.6, "300 °C": 124.4, "400 °C": 147.2}, "paths": [{"whole_spin": "singlet", "tries": 324, "path": "The lowest found. A lower one may exist.", "stages": [{"saddle_between": "the reactants' complex and the product, by descents on the potential, whose saddle is like this one", "imaginary_mode_cm-1": "1066i", "enthalpy_over_the_free_reactants_at_298_K_kJ_mol": {"ωB97M-V": 54.4, "PW6B95-D3(BJ)": 54.0, "PBE0-D3(BJ)": 49.8, "r²SCAN-D4": 22.1, "range": "32.3 kJ/mol, 72% of their mean size", "signs": "agree"}, "of_which_zero_point_kJ_mol": -4.0, "entropy_at_298_K_J_mol_K": -209.1, "parting": ["H–O 1.38 Å, order 0.28"], "forming": ["Ru–H 1.61 Å, order 0.56", "Ru–O 2.16 Å, order 0.39"], "charge_on_the_first_reactants_atoms_e": 0.22, "structure_Å": "Ru 0.00 0.00 0.00; C -0.59 1.75 -1.04; H -0.38 2.62 -0.39; H -1.67 1.73 -1.21; C 0.19 1.91 -2.34; H -0.02 2.89 -2.81; H 1.27 1.85 -2.18; H -0.08 1.13 -3.08; C -0.62 -2.06 0.42; H -0.82 -2.41 1.44; C -1.58 -1.44 -0.45; H -2.63 -1.26 -0.23; C -0.93 -1.19 -1.70; H -1.38 -0.71 -2.57; C 0.43 -1.58 -1.58; H 1.20 -1.46 -2.34; C 0.62 -2.14 -0.27; H 1.55 -2.54 0.12; C -0.71 0.86 1.48; O -1.18 1.35 2.40; O 1.86 1.08 0.13; H 1.32 0.08 0.91; O 2.82 0.43 -0.75; Si 4.04 0.07 0.31; O 4.51 1.40 1.11; Si 3.86 2.89 1.40; H 4.95 3.70 2.01; H 3.43 3.53 0.13; H 2.73 2.79 2.35; O 3.54 -1.07 1.35; Si 2.97 -1.15 2.89; H 4.09 -1.44 3.83; H 1.98 -2.25 2.95; H 2.32 0.13 3.28; O 5.24 -0.53 -0.58; Si 6.53 0.10 -1.39; H 7.75 -0.01 -0.55; H 6.71 -0.68 -2.64; H 6.28 1.52 -1.72"}], "lowest_complexes_found": [{"what": "the reactants' complex", "enthalpy_over_the_free_reactants_at_298_K_kJ_mol": {"ωB97M-V": -48.5, "PW6B95-D3(BJ)": -49.1, "PBE0-D3(BJ)": -46.7, "r²SCAN-D4": -47.9, "range": "2.4 kJ/mol, 5% of their mean size", "signs": "agree"}, "entropy_at_298_K_J_mol_K": -212.0, "parting": ["H–O 0.99 Å, order 0.87"], "forming": ["Ru–H 2.50 Å, order 0.04", "Ru–O 3.44 Å, order 0.00"], "charge_on_the_first_reactants_atoms_e": 0.14}]}], "rates": {"°C": [100, 200, 300, 400], "log10_rate_constant_cm3_per_molecule_and_s": {"ωB97M-V": [-24.7, -23.2, -22.1, -21.4], "PW6B95-D3(BJ)": [-24.7, -23.1, -22.1, -21.3], "PBE0-D3(BJ)": [-24.1, -22.7, -21.7, -21.0], "r²SCAN-D4": [-20.2, -19.6, -19.2, -18.8], "range": [4.5, 3.6, 2.9, 2.6]}, "ωB97M-V_log10_chance_per_collision": [-15.1, -13.6, -12.5, -11.8], "ωB97M-V_limited_at_300_°C_by": "a saddle", "ωB97M-V_tunnelling_factor_at_the_highest_saddle": [2.2, 1.6, 1.4, 1.3]}, "doubts": ["Some of these results are doubtful; see the notes after them."], "notes_on_the_results": {"doubts": ["In ωB97X-D3(BJ) RuH(OOSi(OSiH3)3)(C2H5)Cp(CO) has a singlet form at least 83 kJ/mol lower, in which a new C–H bond has formed and a ligand has left the Ru, so it may not last.", "The product's values are for its lowest isomer, whose new ligands are 132° apart. The path may end in a higher isomer that has them side by side, and no way between the two was sought."]}, "run_times": ["search over shapes, conformers and spins, with the learned potential OrbMol-v2, 2 runs (19 to 20 atoms): 123 to 138 s each on 4 vCPUs (AMD EPYC).", "ωB97X-D3(BJ) relaxations and vibrations, and single points in four functionals, in PySCF (20 atoms): 1,433 s on 8 vCPUs (AMD EPYC).", "ωB97X-D3(BJ) relaxations and vibrations, and single points in four functionals, in PySCF (19 atoms): 965 s on 16 vCPUs (AMD EPYC).", "search over shapes, conformers and spins, with the learned potential OrbMol-v2 (39 atoms): 492 s on 16 vCPUs (AMD EPYC).", "ωB97X-D3(BJ) relaxations and vibrations, and single points in four functionals, in PySCF (39 atoms): 16,178 s on 32 vCPUs (AMD EPYC).", "search for a reaction's path, with the learned potential OrbMol-v2, 3 runs (39 atoms): 1,875 to 2,659 s each on 16 vCPUs (AMD EPYC, Intel Xeon).", "ωB97X-D3(BJ) saddle search and vibrations, and single points in four functionals, in PySCF (39 atoms): 11,145 s on 32 vCPUs (AMD EPYC).", "ωB97X-D3(BJ) relaxation of a complex, its vibrations, and single points in four functionals, in PySCF (39 atoms): 15,926 s on 32 vCPUs (AMD EPYC)."]}